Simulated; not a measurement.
{"subject": "Segregation of W to the Σ3 (112)[1-10] symmetric tilt boundary of Rh (fcc)", "series": ["Guests at the Σ3 (112)[1-10] symmetric tilt boundary of Rh (fcc), in which the guest changes", "W at the grain boundaries of Rh (fcc), in which the boundary changes", "W at the Σ3 (112)[1-10] symmetric tilt boundary of fcc metals, in which the host changes"], "method": "Plane-wave PAW r²SCAN, at a cutoff of 450 eV, with no spin–orbit coupling, zero-point energy or entropy. The periodic cell has 128 sites and one guest for every 0.71 nm² of the boundary, 8.5 Å from its images. Its size is fixed, and its second boundary, whose atoms are held, is 12.6 Å away. The learned potential PET-MAD proposed forms at the boundary from 20 starts. r²SCAN relaxed 6 of those forms, mostly the likeliest to be lowest. The perfect crystal, in a cell of 108 sites, was searched likewise. The starts had the guest both on sites and in holes, and an atom that it replaces goes to the perfect crystal. One of the forms at the boundary came instead from our search for this guest's hops. A guest beside a vacancy wasn't tried, and a large one may lie lower there. Relaxations ran to 0.015 eV/Å, looser than the program's default, on 5 k-points with a Gaussian smearing of 0.25 eV. Each energy is a single point on 33 k-points, at a smearing of 0.15 eV, with a search for lower electronic states, extrapolated to no smearing. In those the program solves a few k-points and interpolates to the rest, which isn't its default, and the search's trials take a coarser mesh. The other cells' meshes are about as dense. The other methods are such single points on r²SCAN's lowest structures, scaled to their own volume of Rh: PBEsol (360 eV, lengths × 0.9943) and RPBE (360 eV, lengths × 1.0142). Neighbours are an element's atoms up to 1.25 times as far as its nearest. A segregation energy is a form's energy less that of the guest's lowest form in the perfect crystal, so a negative one means that the boundary binds it. Whether the guest would dissolve or precipitate isn't tested.", "known_errors": "In our tests on 14 cases in metals, twice the area moved the lowest segregation energy by 0.04 eV on average (6% of the mean size, and at most 0.20 eV), and the change in the work of separation by 0.05 eV on average (5% of the mean size, and at most 0.39 eV). Harder searches on other potentials found a form over 0.05 eV lower, in the bulk or at the boundary, in none of 40 random cases, and on the faces in 1 of 40.", "lab_check": "This sort missed its lab check, of segregation energies in metals. Differences between guests' enthalpies in one metal were off by 0.43 eV, or 139% of their measured size. The median of three of our higher-energy boundaries stood for a polycrystal. Ours is the lowest site's energy at 0 K, while a measurement is made hot, and averages over many sites.", "clean_boundary": {"method": "r²SCAN", "crystal": "fcc", "sigma": 3, "disorientation_deg": 60.0, "energy_J_m2": 0.969, "excess_volume_A": 0.21, "work_of_separation_J_m2": 4.25, "roomiest_hole_radius_A": 2.03, "roomiest_hole_radius_in_the_bulk_A": 1.9, "repeat_in_coincidence_cells": 1, "found_by": "A search of 2,551 trials on interatomic potentials, ranked by the learned PET-MAD, varied the grains' slide, the boundary's number of atoms and its repeat, at the crystal's composition. r²SCAN relaxed the lowest candidates, and this is the lowest of those that ended soundly, or the simplest that ties with it."}, "in_the_perfect_crystal": [{"form": "in place of Rh", "r²SCAN": {"site_without_the_guest": {"neighbours": "12 Rh at a mean 2.69 Å", "Voronoi_volume_A3": 13.7}, "guest_to_neighbours_A": {"Rh": [2.67, 2.67, 2.67, 2.67, 2.67, 2.67, 2.67, 2.67, 2.67, 2.67, 2.67, 2.67]}, "guest_Voronoi_volume_A3": 13.5, "largest_move_of_the_host_A": 0.03, "guest_Bader_charge_e": 1.19}}], "at_the_boundary": [{"form": "in place of Rh, 4.3 Å from the plane", "such_places_per_nm2": 11.31, "r²SCAN": {"site_without_the_guest": {"neighbours": "12 Rh at a mean 2.69 Å", "Voronoi_volume_A3": 13.8}, "guest_to_neighbours_A": {"Rh": [2.63, 2.63, 2.63, 2.66, 2.66, 2.68, 2.68, 2.7, 2.7, 2.71, 2.71, 2.74]}, "guest_Voronoi_volume_A3": 13.6, "largest_move_of_the_host_A": 0.03, "guest_Bader_charge_e": 1.19, "segregation_energy_eV": -0.06}}, {"form": "in place of Rh, 2.8 Å from the plane (the tightest site)", "such_places_per_nm2": 11.31, "r²SCAN": {"site_without_the_guest": {"neighbours": "12 Rh at a mean 2.68 Å", "Voronoi_volume_A3": 13.6}, "guest_to_neighbours_A": {"Rh": [2.63, 2.63, 2.63, 2.65, 2.65, 2.65, 2.67, 2.67, 2.71, 2.71, 2.71, 2.71]}, "guest_Voronoi_volume_A3": 13.4, "largest_move_of_the_host_A": 0.05, "guest_Bader_charge_e": 1.17, "segregation_energy_eV": 0.07}}, {"form": "in place of Rh, 1.4 Å from the plane", "such_places_per_nm2": 11.31, "r²SCAN": {"site_without_the_guest": {"neighbours": "11 Rh at a mean 2.65 Å", "Voronoi_volume_A3": 13.8}, "guest_to_neighbours_A": {"Rh": [2.57, 2.57, 2.62, 2.62, 2.62, 2.64, 2.64, 2.69, 2.69, 2.69, 2.69]}, "guest_Voronoi_volume_A3": 13.7, "largest_move_of_the_host_A": 0.05, "guest_Bader_charge_e": 1.17, "segregation_energy_eV": 0.07}}, {"form": "in place of Rh, 3.6 Å from the plane", "such_places_per_nm2": 11.31, "r²SCAN": {"site_without_the_guest": {"neighbours": "12 Rh at a mean 2.69 Å", "Voronoi_volume_A3": 13.7}, "guest_to_neighbours_A": {"Rh": [2.64, 2.64, 2.65, 2.65, 2.66, 2.67, 2.67, 2.67, 2.67, 2.7, 2.7, 2.74]}, "guest_Voronoi_volume_A3": 13.5, "largest_move_of_the_host_A": 0.05, "guest_Bader_charge_e": 1.18, "segregation_energy_eV": 0.12}}, {"form": "in place of Rh, 0.5 Å from the plane", "such_places_per_nm2": 11.31, "r²SCAN": {"site_without_the_guest": {"neighbours": "10 Rh at a mean 2.65 Å", "Voronoi_volume_A3": 14.6}, "guest_to_neighbours_A": {"Rh": [2.58, 2.58, 2.61, 2.61, 2.62, 2.64, 2.64, 2.67, 2.68, 2.7]}, "guest_Voronoi_volume_A3": 14.3, "largest_move_of_the_host_A": 0.05, "guest_Bader_charge_e": 1.17, "segregation_energy_eV": 0.24}}, {"form": "in place of Rh, 2.0 Å from the plane (the roomiest site)", "such_places_per_nm2": 11.31, "r²SCAN": {"site_without_the_guest": {"neighbours": "11 Rh at a mean 2.70 Å", "Voronoi_volume_A3": 14.8}, "guest_to_neighbours_A": {"Rh": [2.62, 2.65, 2.65, 2.66, 2.66, 2.7, 2.7, 2.7, 2.7, 2.72, 2.8]}, "guest_Voronoi_volume_A3": 14.6, "largest_move_of_the_host_A": 0.03, "guest_Bader_charge_e": 1.16, "segregation_energy_eV": 0.34}}], "lowest_form": {"segregation_energy_eV": {"r²SCAN": -0.06, "PBEsol": -0.07, "RPBE": -0.06}, "agreement": "The methods agree on the sign. In r²SCAN, PBEsol and RPBE the boundary binds the guest. They span 0.01 eV, or 14% of the largest."}, "cohesion": {"method": "The cell is parted at the weakest cut that was found for the clean boundary (others may be as weak) by 13 Å of vacuum, with a dipole correction, and relaxed. The change in the work of separation is the guest's energy on the faces less that in its lowest form at the boundary (Rice and Wang's measure), so a positive one strengthens it and a negative one embrittles it. This is ideal brittle parting, with no plasticity, and it matters only as far as the guest gathers there. r²SCAN relaxed 3 of the potential's forms on the faces.", "lab_check": "This sort passed its lab check, of the sign of a guest's effect on cohesion in metals. Most of those measurements are loose, and the size of the change is unchecked.", "with_the_guest_in_its_lowest_form_on_or_just_under_either_face": {"form": "in place of Rh, 2.1 Å beneath the outermost plane of a face", "r²SCAN": {"site_without_the_guest": {"neighbours": "12 Rh at a mean 2.67 Å", "Voronoi_volume_A3": 13.5}, "guest_to_neighbours_A": {"Rh": [2.55, 2.55, 2.62, 2.66, 2.66, 2.68, 2.68, 2.69, 2.71, 2.71, 2.72, 2.72]}, "guest_Voronoi_volume_A3": 13.3, "largest_move_of_the_host_A": 0.04, "guest_Bader_charge_e": 1.24, "change_in_work_function_eV": -0.06, "segregation_energy_eV": -0.23}, "change_in_work_of_separation_eV_per_guest": {"r²SCAN": -0.16, "PBEsol": -0.16, "RPBE": -0.16}, "at_this_coverage": {"r²SCAN": {"J_m2": -0.04, "percent_of_the_clean_work": -0.9}}, "agreement": "The methods agree on the sign. In r²SCAN, PBEsol and RPBE it lowers the work of separation of the boundary. They span 0.00 eV, or 0% of the largest."}, "with_the_guest_left_where_that_cut_finds_it": "That cut misses the guest, which stays 3.7 Å under a face."}, "structure": {"about": "The lowest form at the boundary, relaxed in r²SCAN, in Å, from the guest outwards. The boundary is normal to z.", "cell": [[5.375, 6.583, 0.0], [-5.375, 6.583, 0.0], [0.0, 0.0, 25.238]], "atoms": "W 0.00 0.00 0.00; Rh 0.00 2.18 1.47; Rh 1.34 -2.17 0.65; Rh -1.34 -2.17 0.64; Rh 2.66 0.01 -0.04; Rh -2.66 0.01 -0.04; Rh 1.36 0.03 2.31; Rh -1.36 0.03 2.31; Rh 1.33 2.19 -0.84; Rh -1.34 2.19 -0.84; Rh 1.33 0.01 -2.36; Rh -1.33 0.01 -2.36; Rh 0.00 -2.18 -1.65; Rh 0.00 -2.19 2.95; Rh 2.68 2.18 1.49; Rh -2.68 2.18 1.49; Rh -2.68 -2.18 -1.67; Rh 2.68 -2.18 -1.67; Rh 0.00 2.19 -3.17; Rh 2.69 -2.20 2.95; Rh -2.69 -2.20 2.95; Rh 1.34 2.26 3.77; Rh -1.34 2.26 3.77; Rh 0.00 -4.39 1.48; Rh 1.34 4.40 0.65; Rh -1.35 4.40 0.65; Rh 4.04 0.03 2.33; Rh -4.04 0.03 2.33; Rh 1.34 -4.39 -0.85; Rh -1.35 -4.39 -0.85; Rh 4.03 0.01 -2.37; Rh -4.03 0.01 -2.37; Rh 0.00 -0.01 -4.68; Rh 0.00 4.39 -1.65; Rh 2.69 2.20 -3.17; Rh -2.69 2.20 -3.17; Rh 1.34 -2.20 -3.99; Rh -1.34 -2.20 -3.99; Rh 1.34 -1.05 4.84; Rh -1.34 -1.05 4.84; Rh 0.00 4.40 2.96; Rh 2.70 -0.01 -4.70; Rh -2.70 -0.01 -4.70; Rh 0.00 -4.40 -3.18; Rh 0.00 1.08 5.64; Rh 1.34 -4.32 3.76; Rh -1.35 -4.32 3.76; Rh 1.35 4.38 -3.98; Rh -1.35 4.38 -3.98; Rh -1.34 2.20 -5.50; Rh 1.34 2.20 -5.51; Rh 2.69 1.08 5.64; Rh -2.69 1.08 5.64; Rh 4.03 -1.04 4.84; Rh -4.03 -1.04 4.84; Rh 0.00 -6.58 -0.04; Rh 0.00 -2.22 -6.35; Rh -1.34 0.00 -6.98; Rh 1.34 0.00 -6.98; Rh -1.34 -4.38 -5.51; Rh 1.34 -4.38 -5.51; Rh 1.34 -3.28 6.27; Rh -1.35 -3.28 6.27; Rh 0.00 -1.10 7.12; Rh -1.34 3.31 6.28; Rh 1.34 3.31 6.28; Rh -2.69 -2.22 -6.35; Rh 2.69 -2.22 -6.35; Rh 2.69 -1.10 7.11; Rh -2.69 -1.10 7.11; Rh 0.00 4.36 -6.35; Rh 0.00 -5.50 5.64; Rh -4.03 0.00 -6.98; Rh 4.03 0.00 -6.98; Rh 0.00 6.57 -4.68; Rh 0.00 2.13 -7.79; Rh 1.34 1.10 7.94; Rh -1.34 1.10 7.94; Rh -2.69 2.13 -7.79; Rh 2.69 2.13 -7.79; Rh 0.00 -1.16 -8.86; Rh 4.03 1.10 7.94; Rh -4.03 1.10 7.94; Rh 0.00 -4.45 -7.79; Rh 0.00 5.48 7.12; Rh 0.00 3.29 8.64; Rh 0.00 -3.29 8.64; Rh -2.69 -1.16 -8.86; Rh 2.69 -1.16 -8.86; Rh 1.34 -1.10 9.45; Rh -1.35 -1.10 9.45; Rh 2.69 3.29 8.64; Rh 2.69 -3.29 8.64; Rh -1.34 -3.29 -9.67; Rh 1.34 -3.29 -9.67; Rh -1.34 3.30 -9.67; Rh 1.34 3.30 -9.67; Rh 0.00 1.09 10.25; Rh 4.03 -1.10 9.45; Rh -4.03 -1.10 9.45; Rh 0.00 1.07 -10.29; Rh 0.00 5.42 -8.86; Rh -2.69 1.09 10.25; Rh 2.69 1.09 10.25; Rh -2.69 1.07 -10.29; Rh 2.69 1.07 -10.29; Rh 1.34 -1.10 -11.14; Rh -1.34 -1.10 -11.14; Rh 1.34 -3.29 10.96; Rh 1.34 3.29 10.96; Rh -1.35 -3.29 10.96; Rh -1.34 3.29 10.96; Rh 0.00 -5.49 10.25; Rh 0.00 -5.51 -10.29; Rh 0.00 -1.10 11.77; Rh -4.03 -1.10 -11.14; Rh 4.03 -1.10 -11.14; Rh 2.69 -1.10 11.77; Rh -2.69 -1.10 11.77; Rh 0.00 3.28 -11.97; Rh 0.00 -3.31 -11.97; Rh -2.69 3.28 -11.97; Rh 2.69 3.28 -11.97; Rh 1.34 1.09 12.58; Rh -1.34 1.09 12.58; Rh 0.00 5.48 11.77; Rh 4.03 1.09 12.58; Rh -4.03 1.09 12.58"}, "run_times": ["relaxations with the learned potential PET-MAD, which propose the guest's sites, 3 runs (108 to 128 atoms): 104 to 131 s each on 16 vCPUs (AMD EPYC, Intel Xeon).", "r²SCAN relaxation, 12 runs (108 to 128 atoms): 100 to 1,086 s each on 8 vCPUs (AMD EPYC, AMD EPYC 9755, Intel Xeon).", "r²SCAN single point, with a search for lower electronic states, in the DFT code, 3 runs (108 to 128 atoms): 33 to 144 s each on one H200.", "PBEsol stresses of the perfect crystal, for its lattice, in the DFT code (1 atoms): 6 s on 16 vCPUs (AMD EPYC).", "PBEsol single point, with a search for lower electronic states, in the DFT code, 2 runs (108 atoms): 133 to 144 s each on 8 vCPUs (AMD EPYC).", "RPBE stresses of the perfect crystal, for its lattice, in the DFT code (1 atoms): 5 s on 16 vCPUs (AMD EPYC).", "RPBE single point, with a search for lower electronic states, in the DFT code, 2 runs (108 atoms): 238 to 247 s each on 8 vCPUs (AMD EPYC).", "r²SCAN single point, with a search for lower electronic states, in the DFT code, 6 runs (128 atoms): 676 to 2,997 s each on 16 vCPUs (AMD EPYC, Intel Xeon).", "r²SCAN single point, with a search for lower electronic states, in the DFT code, 3 runs (128 atoms): 45 to 194 s each on one H100.", "PBEsol single point, with a search for lower electronic states, in the DFT code, 3 runs (128 atoms): 21 to 30 s each on one H100.", "PBEsol single point, with a search for lower electronic states, in the DFT code (128 atoms): 25 s on one H200.", "RPBE single point, with a search for lower electronic states, in the DFT code, 3 runs (128 atoms): 23 to 31 s each on one H100.", "RPBE single point, with a search for lower electronic states, in the DFT code (128 atoms): 21 s on one H200.", "r²SCAN relaxation, 2 runs (128 atoms): 321 to 819 s each on 16 vCPUs (AMD EPYC, Intel Xeon).", "r²SCAN relaxation, 3 runs (128 atoms): 18 to 20 s each on one H100.", "PBEsol single point, with a search for lower electronic states, in the DFT code (128 atoms): 897 s on 16 vCPUs (AMD EPYC).", "RPBE single point, with a search for lower electronic states, in the DFT code (128 atoms): 710 s on 16 vCPUs (Intel Xeon)."]}